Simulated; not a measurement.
{"material": "Fm-3m PbF₂(111) on Cmcm DyCl₃(010)", "family": "junctions of semiconductors and insulators", "design": {"substrate": "DyCl3", "film": "PbF2", "fit": 1}, "method": "One abrupt interface between two stoichiometric slabs in vacuum, at 0 K, with the film strained to the substrate. Indices are on the axes of each space group's standard setting. Each crystal was relaxed beforehand in r²SCAN+rVV10 in VASP. The learned potential PET-MAD ranked its faces and endings, and with D3 chose the arrangement, and but for magnetic metals and some other magnets set the film's thinning and inner displacements and each slab's far face, which DFT holds as they are. r²SCAN+rVV10 in our DFT code (PAW, 480 eV, dipole correction) relaxed up to 6 Å on each side of the interface, and the same atoms of each slab alone, for up to three pairs of endings. The values are those of the pair with the highest work of separation less the cost of its two cuts, which is the potential's less what the bare slabs gain in DFT. Band edges are those of the unstrained bulk crystals in HSE06, plus any spin–orbit shift, lined up by the atoms' potentials in each slab's middle, and followed to the interface along any field there. The spin–orbit shifts of PbF₂ are HSE06's own, on that build. They're how far the whole zone's edges move, against the mean potential, when the coupling is turned on. The spin–orbit shifts of DyCl₃ are from r²SCAN in VASP.", "check_against_measurements": {"summary": "The valence offsets were compared with published measurements on 103 pairs, whatever face was measured, and the conduction offsets on 40, many of them derived from measured gaps. They were 0.91 and 0.93 eV off (root mean square). Half of the valence offsets were within 0.38 eV, but 19 missed by over 1 eV, and the worst by 3.9 eV. Sorted afterwards, those with a face that is said to be made neutral by a partly filled plane, or with a warning of a field, did no better than predicting no change, and those with a gap of over 6 eV were about 1.2 eV off. The work and the dipole are unchecked. About a fifth of the library was added after this comparison: most of its magnets, ordered alloys and semimetals, every crystal of over 24 atoms, and those with Pr, Nd or a noble gas.", "properties": {"valence offset": {"bar": "missed, with a mean error in a change of 0.92 eV, against a bar of 0.35 and 1.76 for predicting no change", "least_change_taken_as_resolved": "0.95 eV"}, "conduction offset": {"bar": "missed, with a mean error in a change of 0.70 eV, against a bar of 0.35 and 1.42 for predicting no change", "least_change_taken_as_resolved": "0.95 eV"}}}, "known_limit": "Where our DFT code holds a lanthanide's 4f shell in the core, it uses pslibrary's PAW files with an added f projector. That projector was set by agreement with VASP, so a repeat in VASP isn't wholly independent. Our DFT code often warns that a k-mesh, which is shifted off Γ, lacks the crystal's symmetry. For 107 bulk crystals with that warning, the HSE06 gaps were within 0.1 eV of VASP's. Its effect on the slabs is untested.", "warnings": ["The 4f electrons of Dy are held in the core, as for a trivalent atom, by pslibrary's PAW files with an added f projector that was set by agreement with VASP.", "Nothing tests how far the two crystals would react in time, or whether this interface could be grown. Other faces, endings or oxygen contents can give very different values."], "caution": "Some of these results are doubtful; see the notes after them.", "substrate": {"formula": "DyCl3", "space_group": "Cmcm", "lattice_lengths_A": null, "face": "(010)", "cells_in_the_ending": 1, "outer_planes_before_relaxing": "Cl, Cl₂ at 0.7 Å, Dy₂ at 1.9 Å", "on_the_relaxed_bare_face": "each element's outermost atom lies at a depth of 0.0 Å for Cl and 1.8 Å for Dy", "hse06_gap_eV": 4.78, "r2scan_rvv10_gap_without_spin_orbit_coupling_eV": 3.98, "spin_orbit_coupling_included": true, "bare_ionisation_energy_eV": 8.35, "bare_electron_affinity_eV": 3.57}, "film": {"formula": "PbF2", "space_group": "Fm-3m", "lattice_lengths_A": [5.894, 5.894, 5.894], "face": "(111)", "cells_in_the_ending": 1, "outer_planes_before_relaxing": "F, Pb at 0.9 Å, F at 1.7 Å", "on_the_relaxed_bare_face": "each element's outermost atom lies at a depth of 0.0 Å for F and 0.5 Å for Pb", "note": "The lattice lengths are the unstrained crystal's, and the bare levels the strained film's.", "hse06_gap_eV": 5.32, "r2scan_rvv10_gap_without_spin_orbit_coupling_eV": 4.88, "spin_orbit_coupling_included": true, "bare_ionisation_energy_eV": 7.25, "bare_electron_affinity_eV": 1.92}, "fit": null, "values": {"valence_offset_eV": 0.35, "conduction_offset_eV": 0.89, "work_of_separation_J_per_m2": 0.56, "shortest_distance_across_A": 2.11, "interface_dipole_eV": -0.75, "alignment": "staggered (type II), with the lower conduction edge in DyCl₃ and the higher valence edge in PbF₂"}, "standard_errors": {}, "definitions": {"valence_offset_eV": "The film's valence edge less the substrate's.", "conduction_offset_eV": "The film's conduction edge less the substrate's.", "work_of_separation_J_per_m2": "The energy to part the interface into two relaxed slabs, with the film still strained.", "shortest_distance_across_A": "The shortest distance between an atom of the substrate and one of the film.", "interface_dipole_eV": "How far joining raises the film's levels against the substrate's, from where a common vacuum level puts them."}, "search": ["the learned potential PET-MAD, with D3's dispersion, relaxed 32 placings, and has a work of separation of 0.47 J/m² for this one", "DyCl₃ ends, before relaxing and in one cell of its face, in Cl, Cl₂ at 0.7 Å, Dy₂ at 1.9 Å", "PbF₂ ends, before relaxing and in one cell of its face, in F, Pb at 0.9 Å, F at 1.7 Å", "the potential has no spin, and was given Y in place of Dy"], "other_endings": [], "bonding": "shortest distance across 2.11 Å (F–Dy, the film's atom first); contacts within 1.17 times their covalent radii and 0.7 Å of both atoms' shortest: F–Dy 1.6 per nm² at 2.11 Å", "structure": {"cell_A": [[7.554, 0.0, 0.0], [0.0, 8.463, 0.0], [0.0, 0.0, 56.0]], "symbols": "Cl Cl Cl Dy Dy Cl Cl Cl Cl Cl Cl Dy Dy Cl Cl Cl Cl Cl Cl Dy Dy Cl Cl Cl Cl Cl Cl Dy Dy Cl Cl Cl Cl Cl Cl Dy Dy Cl Cl Cl Cl Cl Cl Dy Dy Cl Cl Cl Cl Cl Cl Dy Dy Cl Cl Cl Cl Cl Cl Dy Dy Cl Cl Cl F Pb F F Pb F F Pb F F Pb F F Pb F F Pb F F Pb F F Pb F F Pb F F Pb F F Pb F F Pb F F Pb F F Pb F F Pb F F Pb F F Pb F F Pb F F Pb F F Pb F F Pb F F Pb F F Pb F F Pb F", "substrate_atoms": 64, "positions_from_the_learned_potential_A": [[1.89, 2.12, 7.5], [3.78, 7.88, 8.23], [3.78, 4.81, 8.23], [7.55, 2.12, 9.35], [1.89, 6.35, 9.56], [1.89, 0.56, 10.65], [1.89, 3.67, 10.66], [3.78, 6.35, 11.41], [0.0, 2.12, 13.42], [1.89, 7.9, 14.15], [1.89, 4.8, 14.15], [1.89, 2.12, 15.27], [0.0, 6.35, 15.44], [0.0, 0.56, 16.56], [0.0, 3.67, 16.56], [1.89, 6.35, 17.29], [1.89, 2.12, 19.32], [3.78, 7.9, 20.05], [3.78, 4.8, 20.05], [0.0, 2.12, 21.17], [1.89, 6.35, 21.33], [1.89, 0.56, 22.46], [1.89, 3.67, 22.46], [3.78, 6.35, 23.19], [7.4, 2.11, 25.31], [1.88, 7.87, 25.81], [1.88, 4.8, 25.8], [1.89, 2.1, 26.87], [0.02, 6.33, 27.14], [0.18, 0.47, 28.35], [0.19, 3.71, 28.38], [1.93, 6.35, 29.03], [5.67, 2.12, 7.5], [0.0, 7.88, 8.23], [7.55, 4.81, 8.23], [3.78, 2.12, 9.35], [5.66, 6.35, 9.56], [5.67, 0.56, 10.65], [5.67, 3.67, 10.66], [7.55, 6.35, 11.41], [3.78, 2.12, 13.42], [5.67, 7.9, 14.15], [5.67, 4.8, 14.15], [5.67, 2.12, 15.27], [3.78, 6.35, 15.44], [3.78, 0.56, 16.56], [3.78, 3.67, 16.56], [5.67, 6.35, 17.29], [5.67, 2.12, 19.32], [0.0, 7.9, 20.05], [0.0, 4.8, 20.05], [3.78, 2.12, 21.17], [5.67, 6.35, 21.33], [5.67, 0.56, 22.46], [5.67, 3.67, 22.46], [7.55, 6.35, 23.19], [3.93, 2.09, 25.31], [5.68, 7.9, 26.0], [5.68, 4.77, 26.0], [5.67, 2.1, 27.52], [3.77, 6.34, 27.1], [3.6, 0.49, 28.34], [3.6, 3.72, 28.32], [5.65, 6.32, 29.07], [3.93, 7.89, 48.5], [5.19, 1.54, 48.01], [6.46, 7.89, 47.14], [5.17, 1.53, 45.62], [6.44, 7.89, 44.73], [3.92, 7.88, 43.93], [6.42, 7.89, 42.2], [3.92, 7.89, 41.42], [5.18, 1.54, 40.63], [3.9, 7.89, 38.91], [5.18, 1.54, 38.12], [6.44, 7.88, 37.34], [5.16, 1.54, 35.61], [6.35, 7.91, 34.66], [3.83, 7.9, 34.04], [5.64, 0.81, 32.54], [3.91, 7.89, 31.72], [5.65, 2.1, 29.64], [3.93, 3.66, 48.5], [5.19, 5.77, 48.01], [6.46, 3.66, 47.14], [5.17, 5.77, 45.62], [6.44, 3.65, 44.73], [3.92, 3.65, 43.93], [6.42, 3.66, 42.2], [3.92, 3.65, 41.42], [5.18, 5.77, 40.63], [3.9, 3.66, 38.91], [5.18, 5.77, 38.12], [6.44, 3.65, 37.34], [5.16, 5.77, 35.61], [6.41, 3.65, 34.83], [3.9, 3.66, 33.97], [6.33, 3.65, 32.31], [3.85, 3.62, 31.67], [5.67, 6.54, 32.55], [0.16, 1.54, 48.5], [1.41, 3.65, 48.01], [2.68, 1.55, 47.14], [1.39, 3.65, 45.62], [2.66, 1.54, 44.73], [0.15, 1.54, 43.93], [2.65, 1.54, 42.2], [0.14, 1.54, 41.42], [1.4, 3.65, 40.63], [0.13, 1.54, 38.91], [1.4, 3.65, 38.12], [2.66, 1.54, 37.34], [1.39, 3.66, 35.61], [2.59, 1.53, 34.84], [0.23, 1.67, 33.97], [2.91, 1.53, 32.27], [0.08, 1.65, 31.61], [1.47, 3.66, 31.84], [0.16, 5.77, 48.5], [1.41, 7.89, 48.01], [2.68, 5.78, 47.14], [1.39, 7.88, 45.62], [2.66, 5.77, 44.73], [0.15, 5.77, 43.93], [2.65, 5.77, 42.2], [0.14, 5.77, 41.42], [1.4, 7.88, 40.63], [0.13, 5.77, 38.91], [1.4, 7.89, 38.12], [2.66, 5.77, 37.34], [1.39, 7.89, 35.61], [2.64, 5.78, 34.87], [0.26, 5.69, 34.01], [2.85, 5.8, 32.31], [0.21, 5.72, 31.71], [0.91, 7.93, 32.27]], "relaxed_positions_A": [[1.89, 2.12, 7.5], [3.78, 7.88, 8.23], [3.78, 4.81, 8.23], [7.55, 2.12, 9.35], [1.89, 6.35, 9.56], [1.89, 0.56, 10.65], [1.89, 3.67, 10.66], [3.78, 6.35, 11.41], [0.0, 2.12, 13.42], [1.89, 7.9, 14.15], [1.89, 4.8, 14.15], [1.89, 2.12, 15.27], [0.0, 6.35, 15.44], [0.0, 0.56, 16.56], [0.0, 3.67, 16.56], [1.89, 6.35, 17.29], [1.89, 2.12, 19.32], [3.78, 7.9, 20.05], [3.78, 4.8, 20.05], [0.0, 2.12, 21.17], [1.89, 6.35, 21.33], [1.89, 0.56, 22.46], [1.89, 3.67, 22.46], [3.78, 6.35, 23.19], [7.41, 2.1, 25.32], [1.88, 7.87, 25.82], [1.88, 4.8, 25.83], [1.89, 2.1, 26.89], [0.02, 6.33, 27.16], [0.18, 0.46, 28.36], [0.19, 3.71, 28.4], [1.94, 6.34, 29.05], [5.67, 2.12, 7.5], [0.0, 7.88, 8.23], [7.55, 4.81, 8.23], [3.78, 2.12, 9.35], [5.66, 6.35, 9.56], [5.67, 0.56, 10.65], [5.67, 3.67, 10.66], [7.55, 6.35, 11.41], [3.78, 2.12, 13.42], [5.67, 7.9, 14.15], [5.67, 4.8, 14.15], [5.67, 2.12, 15.27], [3.78, 6.35, 15.44], [3.78, 0.56, 16.56], [3.78, 3.67, 16.56], [5.67, 6.35, 17.29], [5.67, 2.12, 19.32], [0.0, 7.9, 20.05], [0.0, 4.8, 20.05], [3.78, 2.12, 21.17], [5.67, 6.35, 21.33], [5.67, 0.56, 22.46], [5.67, 3.67, 22.46], [7.55, 6.35, 23.19], [3.92, 2.1, 25.31], [5.68, 7.9, 26.02], [5.69, 4.76, 26.03], [5.67, 2.1, 27.53], [3.77, 6.34, 27.11], [3.6, 0.49, 28.34], [3.6, 3.72, 28.32], [5.65, 6.32, 29.08], [3.95, 7.91, 48.41], [5.2, 1.56, 47.92], [6.47, 7.91, 47.05], [5.19, 1.55, 45.53], [6.45, 7.9, 44.65], [3.94, 7.9, 43.84], [6.44, 7.91, 42.11], [3.93, 7.9, 41.33], [5.2, 1.55, 40.54], [3.92, 7.91, 38.82], [5.19, 1.56, 38.03], [6.45, 7.9, 37.25], [5.18, 1.56, 35.52], [6.43, 7.92, 34.56], [3.81, 7.92, 33.97], [5.66, 0.83, 32.49], [3.97, 7.9, 31.66], [5.64, 2.08, 29.64], [3.95, 3.68, 48.41], [5.2, 5.79, 47.92], [6.47, 3.68, 47.05], [5.19, 5.78, 45.53], [6.45, 3.67, 44.65], [3.94, 3.67, 43.84], [6.44, 3.67, 42.11], [3.93, 3.67, 41.33], [5.2, 5.78, 40.54], [3.92, 3.67, 38.82], [5.19, 5.79, 38.03], [6.45, 3.67, 37.25], [5.18, 5.79, 35.52], [6.42, 3.66, 34.78], [3.92, 3.67, 33.92], [6.31, 3.64, 32.24], [3.82, 3.65, 31.64], [5.64, 6.49, 32.52], [0.17, 1.56, 48.41], [1.42, 3.67, 47.92], [2.69, 1.56, 47.05], [1.41, 3.67, 45.53], [2.67, 1.56, 44.65], [0.16, 1.55, 43.84], [2.66, 1.56, 42.11], [0.15, 1.56, 41.33], [1.42, 3.67, 40.54], [0.14, 1.56, 38.82], [1.41, 3.67, 38.03], [2.68, 1.55, 37.25], [1.4, 3.67, 35.52], [2.61, 1.55, 34.76], [0.22, 1.68, 33.94], [2.91, 1.52, 32.17], [0.09, 1.68, 31.59], [1.47, 3.65, 32.06], [0.17, 5.79, 48.41], [1.42, 7.9, 47.92], [2.69, 5.79, 47.05], [1.41, 7.9, 45.53], [2.67, 5.79, 44.65], [0.16, 5.78, 43.84], [2.66, 5.79, 42.11], [0.15, 5.79, 41.33], [1.42, 7.9, 40.54], [0.14, 5.79, 38.82], [1.41, 7.9, 38.03], [2.68, 5.78, 37.25], [1.4, 7.91, 35.52], [2.67, 5.8, 34.79], [0.25, 5.68, 34.0], [2.81, 5.85, 32.24], [0.21, 5.7, 31.71], [0.73, 7.91, 32.36]], "largest_force_eV_per_A": 0.032}, "notes_on_the_results": {"warnings": ["The joined cell has rearranged, moving an atom of F in PbF₂ by 2.0 Å, and another search could end elsewhere.", "The comparison with measurements had no search of the whole zone, and took every spin–orbit shift from r²SCAN, so it doesn't test how the edges of PbF₂ are found here."], "why_null": "Values of lattice_lengths_A and fit that aren't known to be sound are left out."}, "run_times": ["structure search with the learned potential PET-MAD and D3 (136 atoms): 392 s on 16 vCPUs (Intel Xeon).", "r²SCAN+rVV10 potentials and edges of a bulk crystal in our DFT code, 2 runs (3 to 8 atoms): 5 to 7 s each on 16 vCPUs (AMD EPYC).", "HSE06 band edges of a bulk crystal in our DFT code (8 atoms): 21 s on 16 vCPUs (AMD EPYC).", "HSE06 band edges of a bulk crystal in our DFT code (3 atoms): 6 s on 16 vCPUs (AMD EPYC).", "r²SCAN+rVV10 relaxation of a slab in our DFT code, 3 runs (64 to 136 atoms): 33 to 267 s each on 16 vCPUs (AMD EPYC, Intel Xeon).", "r²SCAN+rVV10 single point of a slab in our DFT code, 3 runs (64 to 136 atoms): 50 to 237 s each on 16 vCPUs (AMD EPYC, Intel Xeon).", "HSE06 band edges of DyCl₃, at listed points and over the zone, in our DFT code (8 atoms): 21 s on 16 vCPUs (AMD EPYC).", "HSE06 band edges of PbF₂, at listed points and over the zone, in our DFT code (3 atoms): 8 s on 16 vCPUs (AMD EPYC).", "HSE06 band edges of PbF₂ over the zone, without and with spin–orbit coupling, each started from r²SCAN, in our DFT code (3 atoms): 28 s on 16 vCPUs (Intel Xeon)."]}